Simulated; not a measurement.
{"material": "amorphous As₂₇Ge₂₀Si₁₀Te₄₃", "family": "chalcogenide glasses", "design": {"Ge": 20, "As": 27, "Sb": 0, "Si": 10, "Ga": 0, "chalcogens": {"Te": 100}}, "nominal_atomic_percent": {"As": 27, "Ge": 20, "Si": 10, "Te": 43.0}, "method": "One small cell of this glass, which a learned potential quenched from the melt. r²SCAN-D3 in the DFT code relaxed the atoms without spin, in a cell whose volume the potential had set, and HSE06 was run on the result. A gap lies between a cell's highest filled and lowest empty levels at Γ. The gap without tail states leaves about four orbitals per hundred atoms out of each band. The formation energy is from the elements' crystals, with no correction. The quench is many orders of magnitude faster than any real melt's, and the glass has no hydrogen or pores, so a deposited film may be denser or lighter. This composition may crystallise or unmix when it is really melted. In tests r²SCAN-D3 lowered the potential's resting cells by 20 to 75 meV/atom, so the potential's structures are approximate.", "check_against_measurements": "None of these values has been checked against measurements.", "atoms_in_the_cell": {"As": 22, "Ge": 16, "Si": 8, "Te": 35}, "shows_crystalline_order": false, "formation_energy_ev_per_atom": 0.068, "r2scan_gap_ev": 0.661, "r2scan_gap_without_tail_states_ev": 1.11, "hse06_gap_ev": 0.947, "hse06_gap_without_tail_states_ev": 1.443, "relaxation": {"converged": true, "steps": 19, "energy_change_ev": -2.006, "largest_force_left_ev_per_angstrom": 0.054}, "structure_from_the_learned_potential": {"cubic_cell_side_angstrom": 13.651, "positions_angstrom": {"As": [[8.239, 7.863, 13.128], [6.595, 9.931, 9.709], [9.152, 7.538, 1.766], [3.064, 3.56, 7.446], [9.088, 9.376, 9.801], [9.076, 5.59, 7.967], [2.434, 5.121, 9.291], [10.346, 12.314, 6.259], [6.277, 3.745, 9.796], [8.62, 6.886, 10.024], [10.298, 9.783, 1.99], [7.439, 3.63, 12.024], [6.081, 5.011, 1.41], [3.479, 3.234, 12.623], [9.156, 12.853, 8.38], [11.853, 10.82, 7.543], [12.868, 9.651, 5.604], [3.975, 8.196, 12.999], [0.922, 12.127, 9.727], [9.513, 1.67, 8.344], [0.835, 3.943, 10.746], [2.649, 5.198, 0.271]], "Ge": [[3.385, 1.331, 8.48], [10.865, 9.119, 4.27], [11.109, 1.445, 11.346], [6.924, 13.231, 7.403], [1.983, 10.142, 3.504], [6.156, 8.976, 0.22], [5.176, 6.636, 11.538], [0.037, 11.82, 12.033], [7.769, 1.471, 2.731], [2.021, 3.281, 3.861], [12.254, 8.909, 0.771], [12.439, 4.19, 9.267], [4.159, 10.912, 2.413], [10.705, 2.204, 1.146], [7.558, 0.895, 5.208], [13.294, 6.33, 3.023]], "Si": [[6.335, 7.524, 9.662], [4.227, 4.58, 10.776], [4.142, 0.455, 4.835], [6.939, 5.838, 12.94], [5.655, 3.16, 13.584], [10.778, 7.087, 7.266], [3.804, 10.449, 12.194], [10.023, 9.281, 7.629]], "Te": [[2.497, 0.829, 2.987], [1.084, 8.331, 1.706], [5.154, 6.658, 7.624], [9.756, 2.337, 5.803], [12.083, 1.18, 8.878], [7.473, 6.531, 6.109], [5.849, 0.935, 1.031], [10.784, 6.508, 4.782], [12.146, 9.724, 11.962], [3.16, 10.668, 9.777], [12.078, 2.742, 3.368], [9.694, 13.549, 2.051], [1.635, 6.583, 5.482], [5.749, 12.286, 4.081], [5.91, 8.906, 2.775], [2.127, 11.671, 13.643], [8.816, 0.364, 11.55], [0.789, 3.094, 6.244], [11.353, 6.391, 0.81], [0.596, 3.972, 1.693], [6.09, 11.389, 12.852], [10.893, 4.069, 11.454], [5.516, 2.537, 5.311], [1.833, 0.822, 10.475], [2.888, 13.079, 6.767], [2.795, 9.098, 5.762], [13.521, 11.624, 4.042], [12.906, 6.857, 8.532], [5.81, 1.05, 9.505], [0.912, 6.144, 12.212], [12.77, 0.45, 13.113], [8.767, 10.218, 5.566], [8.437, 3.986, 2.221], [5.958, 10.699, 7.282], [3.657, 5.361, 4.04]]}}, "structure_relaxed_by_dft": {"cubic_cell_side_angstrom": 13.651, "positions_angstrom": {"As": [[8.204, 7.791, 13.136], [6.739, 9.948, 9.696], [9.221, 7.467, 1.706], [3.125, 3.64, 7.479], [9.171, 9.321, 9.697], [9.007, 5.505, 7.977], [2.493, 5.181, 9.284], [9.944, 12.249, 6.061], [6.206, 3.664, 9.919], [8.624, 6.853, 9.973], [10.3, 9.718, 1.978], [7.414, 3.652, 12.131], [6.154, 5.026, 1.533], [3.384, 3.375, 12.747], [8.847, 12.463, 8.268], [11.689, 10.9, 7.313], [12.829, 9.711, 5.475], [3.985, 8.186, 13.103], [0.873, 12.127, 9.851], [9.325, 1.117, 8.865], [0.752, 4.097, 10.654], [2.523, 5.339, 0.387]], "Ge": [[3.324, 1.409, 8.494], [10.787, 9.04, 4.267], [11.303, 1.634, 11.323], [6.633, 13.147, 7.27], [2.078, 10.233, 3.555], [6.173, 8.885, 0.344], [5.151, 6.71, 11.54], [0.163, 12.014, 12.241], [7.908, 1.406, 2.349], [1.998, 3.379, 3.996], [12.317, 8.909, 0.806], [12.507, 4.308, 9.005], [4.221, 10.918, 2.289], [11.135, 1.948, 1.316], [7.933, 0.818, 4.83], [13.292, 6.444, 3.188]], "Si": [[6.372, 7.574, 9.661], [4.191, 4.615, 10.85], [4.318, 0.595, 4.787], [6.853, 5.833, 13.003], [5.597, 3.284, 0.017], [10.691, 7.006, 7.237], [3.833, 10.496, 12.361], [9.998, 9.219, 7.514]], "Te": [[2.635, 1.129, 2.934], [1.114, 8.366, 1.775], [5.235, 6.582, 7.664], [10.072, 2.435, 5.474], [12.025, 0.917, 8.933], [7.523, 6.506, 6.013], [5.727, 0.994, 0.965], [10.578, 6.402, 4.759], [12.221, 9.977, 12.081], [3.058, 10.678, 9.974], [12.191, 1.668, 3.85], [9.636, 13.418, 1.27], [1.561, 6.548, 5.615], [5.672, 12.233, 4.092], [5.816, 8.803, 2.901], [2.218, 11.77, 0.218], [9.05, 0.361, 11.462], [0.746, 3.261, 6.348], [11.445, 6.432, 0.605], [0.567, 4.108, 1.901], [6.153, 11.329, 13.062], [10.784, 4.153, 11.142], [5.866, 2.544, 5.254], [1.559, 0.988, 10.332], [2.786, 13.375, 6.633], [2.757, 9.07, 5.805], [13.589, 11.722, 4.014], [12.8, 7.02, 8.543], [5.594, 1.03, 9.828], [0.805, 6.225, 12.217], [13.075, 0.903, 13.166], [8.562, 9.934, 5.496], [8.605, 4.0, 1.921], [5.888, 10.513, 7.319], [3.682, 5.398, 4.092]]}}, "run_times": ["a learned potential's quench at 0.5 K/ps in LAMMPS, 4 melts to a run, 4 runs (400 atoms): 5,333 to 8,812 s each on 4 vCPUs (AMD EPYC, Intel Xeon).", "a learned potential's quench of 6 small cells in LAMMPS (81 atoms): 368 s on 4 vCPUs (AMD EPYC).", "r²SCAN-D3 relaxation, 6 runs (80 to 82 atoms): 186 to 405 s each on 16 vCPUs (AMD EPYC, Intel Xeon).", "r²SCAN-D3 single point, 6 runs (80 to 82 atoms): 10 to 37 s each on 16 vCPUs (AMD EPYC, Intel Xeon).", "HSE06 single point, 6 runs (80 to 82 atoms): 25 to 44 s each on 16 vCPUs (AMD EPYC)."]}